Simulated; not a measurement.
{"series": "Adsorption of CH3 on α-Al₂O₃(0001)", "what_changes": "how the surface is ended", "about": "These values are gathered from the members' own records, and the series may have further members that aren't given here. A pair of members is compared in the methods that have both. The methods disagree on it if two put it in opposite orders, each by more than any stated margin, and it's otherwise too close to tell if one is within that margin. Signs are counted likewise. A percentage is null where the mean size is within the margin. Agreement between methods doesn't show that they're right.", "quantities": [{"quantity": "adsorption energy, in eV", "methods_and_checks": ["Plane-wave PAW DFT, with one adsorbate in a periodic slab's cell. A learned potential proposed the poses, r²SCAN+rVV10 relaxed the best, and the other functionals took its lowest structure, which they relaxed again on metals and left as it was elsewhere, so another form may be lower in them. Each value is for the lowest structure found in which the adsorbate stays whole, counted from the clean slab and the free adsorbate, and is negative for binding. A member that reacted in every start, or in effect in its lowest structure, is missing. Reactions weren't searched for and no barrier was calculated, so a member with no remark on a lower product may be only metastable too. Members can also differ in their cell, as each one's coverage shows, and unlike surfaces in their slab's thickness and in how fully they're ended."], "members": [{"member": "bare α-Al₂O₃(0001)", "note": "0.7 per nm²; C bonded to the surface's Al at 2.27 Å; its class is unchecked against measurements", "r²SCAN+rVV10": -0.67, "rev-vdW-DF2": -0.69, "RPBE-D3": -0.63, "HSE06-D3": -0.65, "ωB97M-V": -0.57}, {"member": "fluorinated α-Al₂O₃(0001), with 15.3 bridging F per nm²", "note": "0.7 per nm²; no bond to the surface; its class is unchecked against measurements", "r²SCAN+rVV10": -0.11, "rev-vdW-DF2": -0.1, "RPBE-D3": -0.12, "HSE06-D3": -0.13, "ωB97M-V": -0.11}, {"member": "hydroxylated α-Al₂O₃(0001), with 15.3 bridging OH per nm²", "note": "0.7 per nm²; no bond to the surface; its class is unchecked against measurements", "r²SCAN+rVV10": -0.22, "rev-vdW-DF2": -0.21, "RPBE-D3": -0.25, "HSE06-D3": -0.23, "ωB97M-V": -0.22}], "agreement": {"margin": 0.05, "all methods": {"on_each_member's_sign": {"agree": 3, "disagree": 0}, "on_each_pair's_order": {"agree": 3, "disagree": 0}}, "rev-vdW-DF2 against r²SCAN+rVV10": {"on_each_member's_sign": {"agree": 3, "disagree": 0}, "on_each_pair's_order": {"agree": 3, "disagree": 0}, "mean_difference": 0.0, "mean_absolute_difference_as_percent_of_the_mean_size": 4.0, "mean_absolute_difference_in_changes_between_members_as_percent_of_their_mean_size": 5.4}, "RPBE-D3 against r²SCAN+rVV10": {"on_each_member's_sign": {"agree": 3, "disagree": 0}, "on_each_pair's_order": {"agree": 3, "disagree": 0}, "mean_difference": 0.0, "mean_absolute_difference_as_percent_of_the_mean_size": 8.0, "mean_absolute_difference_in_changes_between_members_as_percent_of_their_mean_size": 12.5}, "HSE06-D3 against r²SCAN+rVV10": {"on_each_member's_sign": {"agree": 3, "disagree": 0}, "on_each_pair's_order": {"agree": 3, "disagree": 0}, "mean_difference": -0.00333, "mean_absolute_difference_as_percent_of_the_mean_size": 5.0, "mean_absolute_difference_in_changes_between_members_as_percent_of_their_mean_size": 7.1}, "ωB97M-V against r²SCAN+rVV10": {"on_each_member's_sign": {"agree": 3, "disagree": 0}, "on_each_pair's_order": {"agree": 3, "disagree": 0}, "mean_difference": 0.0333, "mean_absolute_difference_as_percent_of_the_mean_size": 10.0, "mean_absolute_difference_in_changes_between_members_as_percent_of_their_mean_size": 17.9}}}]}